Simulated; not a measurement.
{"material": "Cc Cu₂SnS₃(010) on P-4m2 HgCdTe₂(100) [zincblende (110)]", "family": "junctions of semiconductors and insulators", "design": {"substrate": "HgCdTe2", "film": "Cu2SnS3", "fit": 1}, "method": "One abrupt interface between two stoichiometric slabs in vacuum, at 0 K, with the film strained to the substrate. Indices are on the axes of each space group's standard setting. Each crystal was relaxed beforehand in r²SCAN+rVV10 in VASP. The learned potential PET-MAD ranked its faces and endings, and with D3 chose the arrangement, and but for magnetic metals and some other magnets set the film's thinning and inner displacements and each slab's far face, which DFT holds as they are. r²SCAN+rVV10 in our DFT code (PAW, 480 eV, dipole correction) relaxed up to 6 Å on each side of the interface, and the same atoms of each slab alone, for up to three pairs of endings. The values are those of the pair with the highest work of separation less the cost of its two cuts, which is the potential's less what the bare slabs gain in DFT. Band edges are those of the unstrained bulk crystals in HSE06, plus any spin–orbit shift from r²SCAN in VASP, lined up by the atoms' potentials in each slab's middle, and followed to the interface along any field there.", "check_against_measurements": {"summary": "The valence offsets were compared with published measurements on 103 pairs, whatever face was measured, and the conduction offsets on 40, many of them derived from measured gaps. They were 0.91 and 0.93 eV off (root mean square). Half of the valence offsets were within 0.38 eV, but 19 missed by over 1 eV, and the worst by 3.9 eV. Sorted afterwards, those with a face that is said to be made neutral by a partly filled plane, or with a warning of a field, did no better than predicting no change, and those with a gap of over 6 eV were about 1.2 eV off. The work and the dipole are unchecked. About a fifth of the library was added after this comparison: most of its magnets, ordered alloys and semimetals, every crystal of over 24 atoms, and those with Pr, Nd or a noble gas.", "properties": {"valence offset": {"bar": "missed, with a mean error in a change of 0.92 eV, against a bar of 0.35 and 1.76 for predicting no change", "least_change_taken_as_resolved": "0.95 eV"}, "conduction offset": {"bar": "missed, with a mean error in a change of 0.70 eV, against a bar of 0.35 and 1.42 for predicting no change", "least_change_taken_as_resolved": "0.95 eV"}}}, "known_limit": "Our DFT code often warns that a k-mesh, which is shifted off Γ, lacks the crystal's symmetry. For 107 bulk crystals with that warning, the HSE06 gaps were within 0.1 eV of VASP's. Its effect on the slabs is untested.", "warnings": ["Spin–orbit coupling may close or invert HgCdTe₂'s gap, which these edges don't allow for, so they may be out by a few tenths of an eV.", "Under this face, HgCdTe₂'s ordered cell has planes with unlike shares of Hg and Cd, where a random alloy's are alike. So its bare levels and the values belong to this ordering and ending, and needn't be the alloy's.", "HgCdTe₂ is a small ordered cell, which stands for a crystal whose mixed atoms are usually disordered. Its gap and band edges may differ from a random one's by a few tenths of an eV.", "Nothing tests how far the two crystals would react in time, or whether this interface could be grown. Other faces, endings or oxygen contents can give very different values."], "caution": "Some of these results are doubtful; see the notes after them.", "substrate": {"formula": "HgCdTe2", "space_group": "P-4m2", "lattice_lengths_A": [4.609, 4.609, 6.555], "face": "(100)", "cells_in_the_ending": 1, "outer_planes_before_relaxing": "CdTe, HgTe at 2.3 Å", "on_the_relaxed_bare_face": "each element's outermost atom lies at a depth of 0.0 Å for Te, 0.8 Å for Cd and 2.4 Å for Hg", "hse06_gap_eV": 0.43, "r2scan_rvv10_gap_without_spin_orbit_coupling_eV": 0.29, "spin_orbit_coupling_included": true, "bare_ionisation_energy_eV": 5.1, "bare_electron_affinity_eV": 4.67}, "film": {"formula": "Cu2SnS3", "space_group": "Cc", "lattice_lengths_A": [6.613, 11.466, 6.634], "face": "(010)", "cells_in_the_ending": 1, "outer_planes_before_relaxing": "CuS, CuSnS₂ at 2.0 Å (the cut goes through a plane of Cu₂S₂, and leaves it partly filled, with CuS)", "on_the_relaxed_bare_face": "each element's outermost atom lies at a depth of 0.0 Å for S, 1.0 Å for Cu and 2.0 Å for Sn", "note": "The lattice lengths are the unstrained crystal's, and the bare levels the strained film's.", "hse06_gap_eV": 0.6, "r2scan_rvv10_gap_without_spin_orbit_coupling_eV": 0.04, "spin_orbit_coupling_included": true, "bare_ionisation_energy_eV": 5.82, "bare_electron_affinity_eV": 5.22}, "fit": "2 cells of Cu₂SnS₃(010) on 3 of HgCdTe₂(100), with [101] along [011], in 90.6 Å² and 156 atoms; the film is strained by +5.0% and +4.5% in the plane and −3.6% along its normal", "values": {"valence_offset_eV": -0.26, "conduction_offset_eV": -0.09, "work_of_separation_J_per_m2": 0.45, "shortest_distance_across_A": 2.52, "interface_dipole_eV": 0.46, "alignment": "between types I and II, as the two conduction edges are nearly level"}, "standard_errors": {"valence_offset_eV": 0.2, "conduction_offset_eV": 0.2, "interface_dipole_eV": 0.2}, "definitions": {"valence_offset_eV": "The film's valence edge less the substrate's.", "conduction_offset_eV": "The film's conduction edge less the substrate's.", "work_of_separation_J_per_m2": "The energy to part the interface into two relaxed slabs, with the film still strained.", "shortest_distance_across_A": "The shortest distance between an atom of the substrate and one of the film.", "interface_dipole_eV": "How far joining raises the film's levels against the substrate's, from where a common vacuum level puts them.", "standard_errors": "Rough allowances for tied endings, a field in a slab, charge in r²SCAN's bands or a semimetal's gap on the k-mesh. They aren't statistical, and leave out the method's own error."}, "search": ["the learned potential PET-MAD, with D3's dispersion, relaxed 64 placings of 4 pairs of endings, and has a work of separation of 0.48 J/m² for this one", "HgCdTe₂ ends, before relaxing and in one cell of its face, in CdTe, HgTe at 2.3 Å", "Cu₂SnS₃ ends, before relaxing and in one cell of its face, in CuS, CuSnS₂ at 2.0 Å (the cut goes through a plane of Cu₂S₂, and leaves it partly filled, with CuS)", "HgCdTe₂'s indices are on its ordered cell's axes, and its (100) is the (110) face of its parent zincblende"], "other_endings": ["in the same DFT with HgCdTe₂ ending in HgTe, CdTe at 2.3 Å, which ranks 0.08 J/m² behind: valence offset −0.06 eV, conduction offset +0.11 eV, dipole +0.55 eV and work of separation 0.37 J/m², with a bare ionisation energy of 5.21 eV for HgCdTe₂ and Cu–Te nearest across (its joined cell's furthest atom, of Hg, moved 0.73 Å; less sure, for charge in r²SCAN's own bands)", "in the same DFT with Cu₂SnS₃ ending in CuSnS₂, Cu₂S₂ at 1.9 Å, which ranks 0.09 J/m² behind: valence offset +0.33 eV, conduction offset +0.50 eV, dipole +0.84 eV and work of separation 0.40 J/m², with a bare ionisation energy of 5.61 eV for Cu₂SnS₃ and S–Cd nearest across (its joined cell's furthest atom, of Cu, moved 0.82 Å; less sure, for charge in r²SCAN's own bands)"], "bonding": "shortest distance across 2.52 Å (Cu–Te, the film's atom first); contacts within 1.17 times their covalent radii and 0.7 Å of both atoms' shortest: Cu–Te 2.2 per nm² at 2.52–2.58 Å, S–Cd 2.2 per nm² at 2.61–2.64 Å", "structure": {"cell_A": [[4.609, 6.555, 0.0], [-9.218, 6.555, 0.0], [0.0, 0.0, 60.48]], "symbols": "Hg Te Cd Te Hg Te Cd Te Hg Te Cd Te Hg Te Cd Te Hg Te Cd Te Hg Te Cd Te Hg Te Cd Te Hg Te Cd Te Hg Te Cd Te Hg Te Cd Te Hg Te Cd Te Hg Te Cd Te Hg Te Cd Te Hg Te Cd Te Hg Te Cd Te S Cu Sn S S Cu Cu S S Sn S Cu Cu S Sn S S Cu Cu S S Sn S Cu Cu S Sn S S Cu Cu S S Sn S Cu Cu S Sn S S Cu Cu S S Sn Cu S S Cu Sn S S Cu Cu S S Sn S Cu Cu S Sn S S Cu Cu S S Sn S Cu Cu S Sn S S Cu Cu S S Sn S Cu Cu S Sn S S Cu Cu S S Sn Cu S", "substrate_atoms": 60, "positions_from_the_learned_potential_A": [[-4.61, 6.11, 8.69], [-2.31, 11.33, 7.89], [-2.3, 9.91, 10.33], [-4.61, 8.26, 10.43], [-4.61, 6.56, 12.71], [-2.3, 11.46, 12.71], [-2.3, 9.83, 15.02], [-4.61, 8.2, 15.02], [-4.61, 6.56, 17.32], [-2.3, 11.46, 17.32], [-2.3, 9.83, 19.63], [-4.61, 8.2, 19.63], [-4.61, 6.56, 21.93], [-2.3, 11.46, 21.93], [-2.3, 9.83, 24.23], [-4.61, 8.2, 24.23], [-4.73, 6.56, 26.56], [-2.29, 11.28, 26.62], [-2.38, 9.54, 29.04], [-4.77, 8.02, 29.01], [-4.61, 12.66, 8.69], [2.3, 4.78, 7.89], [2.31, 3.36, 10.33], [0.0, 1.7, 10.43], [0.0, 0.0, 12.71], [2.3, 4.91, 12.71], [2.3, 3.28, 15.02], [-0.0, 1.65, 15.02], [0.0, 0.0, 17.32], [2.3, 4.91, 17.32], [2.3, 3.28, 19.63], [-0.0, 1.65, 19.63], [0.0, 0.0, 21.93], [2.3, 4.91, 21.93], [2.3, 3.28, 24.23], [-0.0, 1.65, 24.23], [-4.5, 13.0, 26.48], [2.25, 4.95, 26.52], [-7.09, 9.42, 28.32], [-0.2, 1.45, 28.77], [-0.0, 6.11, 8.69], [-2.31, 4.78, 7.89], [-2.3, 3.36, 10.33], [0.0, 8.26, 10.43], [0.0, 6.56, 12.71], [-2.3, 4.91, 12.71], [-2.3, 3.28, 15.02], [0.0, 8.2, 15.02], [0.0, 6.56, 17.32], [-2.3, 4.91, 17.32], [-2.3, 3.28, 19.63], [0.0, 8.2, 19.63], [0.0, 6.56, 21.93], [-2.3, 4.91, 21.93], [-2.3, 3.28, 24.23], [0.0, 8.2, 24.23], [0.04, 6.8, 26.72], [-2.28, 5.14, 26.37], [-2.14, 3.42, 28.52], [0.24, 8.33, 29.1], [-3.26, 2.46, 52.59], [-3.72, 8.98, 51.57], [-6.73, 9.47, 50.62], [2.5, 5.44, 50.51], [0.23, 1.89, 50.36], [-4.75, 12.82, 49.86], [-3.35, 9.38, 48.63], [-3.36, 11.71, 48.55], [1.35, 8.65, 48.5], [-5.69, 6.08, 48.49], [0.22, 1.95, 46.86], [-4.55, 12.72, 46.78], [0.06, 9.44, 46.71], [2.52, 5.23, 46.64], [-1.1, 2.79, 45.01], [-3.24, 11.91, 44.99], [1.2, 8.51, 44.92], [1.31, 6.17, 44.88], [-6.77, 9.45, 43.08], [2.35, 5.23, 43.05], [0.22, 2.08, 42.98], [-4.56, 12.62, 42.96], [1.37, 8.51, 41.33], [-5.7, 6.17, 41.26], [-3.4, 9.44, 41.19], [-3.24, 11.79, 41.11], [-6.86, 9.35, 39.48], [2.52, 5.36, 39.47], [0.05, 1.96, 39.4], [-4.46, 12.73, 39.36], [-3.31, 9.45, 37.56], [-3.41, 11.79, 37.52], [1.37, 8.64, 37.45], [-5.71, 6.07, 37.44], [0.22, 1.95, 35.81], [-4.55, 12.72, 35.73], [0.06, 9.44, 35.66], [2.53, 5.23, 35.59], [-1.06, 2.79, 33.96], [-3.29, 11.92, 33.94], [1.27, 8.43, 33.88], [1.35, 6.06, 33.75], [2.2, 3.18, 32.5], [2.38, 5.31, 31.79], [0.27, 2.12, 31.99], [-4.46, 12.7, 31.79], [-5.64, 6.19, 30.53], [-3.0, 11.88, 30.07], [-5.56, 9.02, 52.59], [-1.41, 2.43, 51.57], [0.19, 9.47, 50.62], [-4.42, 5.44, 50.51], [-2.07, 8.44, 50.36], [-2.45, 6.27, 49.86], [-1.04, 2.82, 48.63], [-1.05, 5.16, 48.55], [-5.56, 8.65, 48.5], [1.22, 6.08, 48.49], [-2.09, 8.51, 46.86], [-2.24, 6.17, 46.78], [-6.85, 9.44, 46.71], [-4.39, 5.23, 46.64], [-3.4, 9.35, 45.01], [-0.93, 5.36, 44.99], [-5.71, 8.51, 44.92], [-5.61, 6.17, 44.88], [0.15, 9.45, 43.08], [-4.56, 5.23, 43.05], [-2.09, 8.64, 42.98], [-2.25, 6.07, 42.96], [-5.54, 8.51, 41.33], [1.21, 6.17, 41.26], [-1.09, 2.89, 41.19], [-0.94, 5.23, 41.11], [0.05, 9.35, 39.48], [-4.39, 5.36, 39.47], [-2.25, 8.51, 39.4], [-2.15, 6.17, 39.36], [-1.01, 2.89, 37.56], [-1.1, 5.23, 37.52], [-5.54, 8.64, 37.45], [1.2, 6.07, 37.44], [-2.09, 8.51, 35.81], [-2.24, 6.17, 35.73], [-6.85, 9.44, 35.66], [-4.39, 5.23, 35.6], [-3.41, 9.36, 33.97], [-0.89, 5.35, 34.02], [-5.7, 8.51, 33.83], [-5.7, 6.15, 33.88], [-0.12, 9.53, 32.54], [-4.53, 5.17, 32.12], [-2.09, 8.58, 31.99], [-2.25, 6.02, 32.04], [0.82, 6.22, 30.49], [-1.03, 4.96, 30.34]], "relaxed_positions_A": [[-4.61, 6.11, 8.69], [-2.31, 11.33, 7.89], [-2.3, 9.91, 10.33], [-4.61, 8.26, 10.43], [-4.61, 6.56, 12.71], [-2.3, 11.46, 12.71], [-2.3, 9.83, 15.02], [-4.61, 8.2, 15.02], [-4.61, 6.56, 17.32], [-2.3, 11.46, 17.32], [-2.3, 9.83, 19.63], [-4.61, 8.2, 19.63], [-4.61, 6.56, 21.93], [-2.3, 11.46, 21.93], [-2.3, 9.83, 24.23], [-4.61, 8.2, 24.23], [-4.75, 6.57, 26.56], [-2.29, 11.27, 26.63], [-2.37, 9.52, 29.04], [-4.78, 8.03, 29.01], [-4.61, 12.66, 8.69], [2.3, 4.78, 7.89], [2.31, 3.36, 10.33], [0.0, 1.7, 10.43], [0.0, 0.0, 12.71], [2.3, 4.91, 12.71], [2.3, 3.28, 15.02], [0.0, 1.65, 15.02], [0.0, 0.0, 17.32], [2.3, 4.91, 17.32], [2.3, 3.28, 19.63], [0.0, 1.65, 19.63], [0.0, 0.0, 21.93], [2.3, 4.91, 21.93], [2.3, 3.28, 24.23], [0.0, 1.65, 24.23], [-4.49, 13.0, 26.47], [2.25, 4.95, 26.53], [-7.11, 9.42, 28.34], [-0.21, 1.45, 28.76], [-0.0, 6.11, 8.69], [-2.31, 4.78, 7.89], [-2.3, 3.36, 10.33], [0.0, 8.26, 10.43], [0.0, 6.56, 12.71], [-2.3, 4.91, 12.71], [-2.3, 3.28, 15.02], [0.0, 8.2, 15.02], [0.0, 6.56, 17.32], [-2.3, 4.91, 17.32], [-2.3, 3.28, 19.63], [0.0, 8.2, 19.63], [0.0, 6.56, 21.93], [-2.3, 4.91, 21.93], [-2.3, 3.28, 24.23], [0.0, 8.2, 24.23], [0.04, 6.81, 26.72], [-2.28, 5.15, 26.36], [-2.17, 3.43, 28.5], [0.23, 8.33, 29.11], [-3.26, 2.47, 52.6], [-3.72, 8.99, 51.58], [-6.73, 9.47, 50.62], [2.49, 5.45, 50.52], [0.23, 1.9, 50.36], [-4.75, 12.83, 49.87], [-3.35, 9.38, 48.63], [-3.36, 11.72, 48.56], [1.35, 8.66, 48.51], [-5.7, 6.09, 48.5], [0.21, 1.96, 46.86], [-4.55, 12.73, 46.79], [0.06, 9.45, 46.72], [2.52, 5.24, 46.64], [-1.1, 2.8, 45.02], [-3.24, 11.92, 45.0], [1.2, 8.52, 44.93], [1.3, 6.18, 44.89], [-6.77, 9.45, 43.09], [2.35, 5.24, 43.06], [0.22, 2.09, 42.98], [-4.56, 12.63, 42.97], [1.37, 8.52, 41.34], [-5.7, 6.17, 41.26], [-3.4, 9.45, 41.2], [-3.24, 11.79, 41.12], [-6.86, 9.35, 39.49], [2.52, 5.37, 39.48], [0.05, 1.97, 39.4], [-4.46, 12.73, 39.37], [-3.31, 9.45, 37.56], [-3.41, 11.8, 37.53], [1.37, 8.64, 37.46], [-5.71, 6.08, 37.45], [0.21, 1.96, 35.82], [-4.55, 12.73, 35.74], [0.06, 9.45, 35.67], [2.53, 5.23, 35.59], [-1.05, 2.8, 33.95], [-3.3, 11.92, 33.93], [1.27, 8.44, 33.89], [1.35, 6.07, 33.75], [2.23, 3.2, 32.51], [2.37, 5.32, 31.79], [0.3, 2.14, 32.01], [-4.45, 12.71, 31.74], [-5.62, 6.18, 30.49], [-2.98, 11.86, 30.04], [-5.57, 9.02, 52.6], [-1.42, 2.43, 51.58], [0.18, 9.47, 50.62], [-4.42, 5.45, 50.52], [-2.07, 8.45, 50.36], [-2.45, 6.28, 49.87], [-1.05, 2.83, 48.63], [-1.06, 5.17, 48.56], [-5.57, 8.66, 48.51], [1.22, 6.09, 48.5], [-2.09, 8.52, 46.86], [-2.25, 6.17, 46.79], [-6.86, 9.45, 46.72], [-4.4, 5.24, 46.64], [-3.41, 9.35, 45.02], [-0.94, 5.37, 45.0], [-5.71, 8.52, 44.93], [-5.61, 6.18, 44.89], [0.14, 9.45, 43.09], [-4.56, 5.24, 43.06], [-2.09, 8.64, 42.98], [-2.26, 6.08, 42.97], [-5.55, 8.52, 41.34], [1.21, 6.17, 41.26], [-1.09, 2.89, 41.2], [-0.94, 5.24, 41.12], [0.05, 9.35, 39.49], [-4.39, 5.37, 39.48], [-2.26, 8.52, 39.4], [-2.16, 6.18, 39.37], [-1.01, 2.9, 37.56], [-1.11, 5.24, 37.53], [-5.55, 8.64, 37.46], [1.2, 6.08, 37.45], [-2.09, 8.52, 35.82], [-2.25, 6.17, 35.74], [-6.86, 9.45, 35.67], [-4.4, 5.24, 35.6], [-3.4, 9.38, 33.97], [-0.89, 5.36, 34.03], [-5.7, 8.51, 33.85], [-5.72, 6.15, 33.86], [-0.1, 9.52, 32.52], [-4.54, 5.17, 32.11], [-2.08, 8.57, 31.99], [-2.25, 6.03, 32.04], [0.82, 6.23, 30.49], [-1.03, 4.96, 30.32]], "largest_force_eV_per_A": 0.022}, "notes_on_the_results": {"warnings": ["In the slab of Cu₂SnS₃, the elements' potentials have shifted from the bulk's by amounts that differ by 0.27 eV, and their mean places its edges.", "Cu₂SnS₃'s bare levels, and so the dipole, are those of its partly filled plane, and may be far from a real surface's. So may the line-up, where the crystals hardly bond.", "r²SCAN all but closes Cu₂SnS₃'s gap, so its edges are less sure.", "In r²SCAN's narrower gaps the two crystals' bands overlap, so charge that passes between them may make the offsets too small."]}, "run_times": ["structure search with the learned potential PET-MAD and D3 (156 atoms): 316 s on 16 vCPUs (AMD EPYC).", "r²SCAN+rVV10 potentials and edges of a bulk crystal in our DFT code, 2 runs (4 to 12 atoms): 4 to 27 s each on 16 vCPUs (AMD EPYC, Intel Xeon).", "HSE06 band edges of a bulk crystal in our DFT code, 2 runs (4 to 12 atoms): 8 to 27 s each on 16 vCPUs (AMD EPYC).", "r²SCAN+rVV10 relaxation of a slab in our DFT code, 7 runs (60 to 156 atoms): 59 to 468 s each on 16 vCPUs (AMD EPYC, Intel Xeon).", "r²SCAN+rVV10 single point of a slab in our DFT code, 7 runs (60 to 156 atoms): 66 to 633 s each on 16 vCPUs (AMD EPYC, Intel Xeon)."]}